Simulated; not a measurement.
{"formula": "Y6NiPt", "space_group": "Pmc2_1", "property": "plasma frequency and Fermi velocity", "method": {"name": "r²SCAN", "program": "The DFT code and BoltzTraP2 26.3.1", "known_error": "In our tests on 28 metals, its plasma frequencies missed the measured ones by 13% in the median and were mostly too high, most of all in the magnets Fe and FeSn, at 1.7 and 2.6 times the measured."}, "notes": ["BoltzTraP2 interpolated the bands from 581 irreducible k-points. The sums over the Fermi surface are at 300 K, without spin–orbit coupling. The plasma frequency is Drude's, unscreened. All electrons are taken to have one mean free path λ, which isn't calculated. Correlations that make electrons heavier are left out.", "These are the figures of the magnetic order that is given, and can change much with that order."], "caution": "The crystal's structure or ground state is in some doubt; see the notes after the results.", "structure": {"cell": {"a": 9.825, "b": 6.4, "c": 6.978}, "sites": [["Y", "2a", 0, 0.1051, 0], ["Y", "2b", 0.5, 0.3893, 0.0669], ["Y", "4c", 0.1791, 0.431, 0.3667], ["Y", "4c", 0.3113, 0.07, 0.7093], ["Ni", "2a", 0, 0.3041, 0.654], ["Pt", "2b", 0.5, 0.192, 0.4206]], "relaxed_in": "r²SCAN", "starting_structure": "a guess, made by putting other elements into another crystal's structure, and relaxing or resizing it with learned potentials"}, "values": {"plasma_frequency_eV": 1.44, "rms_fermi_velocity_1e5_m_per_s": 1.58, "resistivity_times_mean_free_path_1e-16_ohm_m2": 41.4, "lowest_plasma_frequency_eV": 1.34, "highest_plasma_frequency_eV": 1.55, "resistivity_times_mean_free_path_along_best_axis_1e-16_ohm_m2": 35.3, "resistivity_times_mean_free_path_along_worst_axis_1e-16_ohm_m2": 50.1, "spin_polarisation_of_current_percent": -7}, "ground_state": {"method": "r²SCAN", "program": "dft", "energy_above_hull_meV_per_atom": 3, "magnetic_order": "ferromagnetic"}, "notes_on_the_results": {"notes": ["The plasma frequency is 1.55 eV along c, 1.43 along b and 1.34 along a, with a root mean square of 1.44.", "The resistivity times λ is 35.3 × 10⁻¹⁶ Ω m² along c, 41.5 along b and 50.1 along a, with a harmonic mean of 41.4.", "The mean plasma frequency is 0.99 eV for the majority spin and 1.06 eV for the minority spin, which add in squares. In these sums the two spins have 0.49 and 0.38 states per eV and atom, with root-mean-square velocities of 1.44 and 1.75 × 10⁵ m/s. With one relaxation time, the current's spin polarisation is 7%, in favour of the minority spin.", "The remaining notes are on the crystal's structure and ground state.", "DFT often gives a metal weak moments that the real one lacks, so this one's may not be real."]}, "run_times": {"this_property": ["r²SCAN single point with band energies, 8 runs (16 atoms, 216 k-points, spin-polarised): from 1.9 min to 3.2 min (both of those: bands at 320 k-points) on 16 vCPUs (AMD EPYC), summing to 19 min.", "BoltzTraP2, band interpolation and Boltzmann transport, 4 runs (16 atoms): from 5 s (21 bands, 42 irreducible k-points) to 8 s (22 bands, 581 irreducible k-points) on 4 vCPUs (AMD EPYC), summing to 23 s.", "Together these used 5.2 vCPU-hours."]}}